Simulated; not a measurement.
{"film": "amorphous In–Ga–Zn oxide (In:Ga:Zn = 1:3:6)", "defect": "an added O₂ molecule", "series": "O₂ molecules in amorphous In–Ga–Zn oxide (In:Ga:Zn = 1:3:6), from site to site", "method": "Plane-wave PAW DFT in our DFT code, at the one k-point (¼, ¼, ¼) and at the film's own fixed lattice. r²SCAN found the structures, with the middle of a smooth cutoff at 330 eV in the searches and then at 540 eV. HSE06, DD-PBE0 and HISS are single points at those structures, at 510 eV. DD-PBE0 has 1/ε∞ = 0.288 of exact exchange, by the film's calculated ε∞, and HISS is a double range-separated hybrid. An even number of electrons was relaxed without spin, and then tested for a lower magnetic state in r²SCAN, but not in the hybrids. \"HSE06, relaxed\" is no single point, but has each structure converged again in HSE06. At each charge DFT relaxed starting structures about the site. Where a first round of those gave a form of the wanted sort, with an even number of electrons, a learned potential proposed more. The lowest form of that sort was taken, which needn't be the lowest in the cell. Where hops were searched, it then settled, step by step, into any lower minimum that it reaches with its charge kept, either over less than 0.2 eV or, if that minimum is no hop away, by a way no higher than its lowest hop. The film wasn't annealed about it. The two added O stay bonded: as a molecule at 0, a superoxide at −1 and a peroxide at −2. Unlike other even forms, the molecule was relaxed with spin, as a triplet, and has to keep at least 1.4 of its spin of 2 on its own atoms. Two separate added O may lie lower, and so may the charge −4, as two oxide ions. The first starts lay within about 3.5 Å of the chosen O, and were followed wherever they relaxed to. No dispersion correction was added, which would lower a molecule's energy in the film. Its turning and rattling are treated as harmonic vibrations, which is crude in a wide void. A hop moves the defect by over 1.5 Å, or changes which anions are bonded to each other. It keeps its charge all the way, and in r²SCAN has a barrier back of at least 0.15 eV. Ways on which the charge leaves for a band weren't aimed at, and don't count. A hop may only cross the void that it's in, and leaving that can take several times as much, so the lowest doesn't show how mobile it is. It starts beside its cell's widest void, so the barriers to leaving that are probably higher than those between narrower places. Only the triplet's moves to other voids were aimed at, and at most sites only to those in which the molecule has at least 1.6 of its spin. That shuts out narrow voids, and any where it shares its spin with the film's O. A way counts if it keeps 1.4 at every minimum, though it may have less at a saddle. Splitting, or bonding to the film's O as a singlet, may be easier. A hop's barrier is r²SCAN's highest saddle over the start, with no zero-point energy or correction for images. Where it has several, those within 0.1 eV of that one were tested too, and some lower ones, as where its prefactor is large. Its rate adds the waiting time over any of them that lengthens the wait by a quarter or more in some method. An untested one may still be the slowest. A rate is along that one way, and counts no time in any minimum but the start. A hop's end may fall further. A single hop may be undone, so these aren't the activation energies of diffusion. Climbing-image nudged elastic bands (NEBs) ran towards the likeliest neighbouring minima. A saddle was sought at each hump, and any that converged was relaxed down both sides, until saddles, or NEBs with no hump, joined the two ends, or a few rounds had run. The lowest hops found are given, with each sort of end in turn. Rates are from harmonic transition-state theory with quantum modes and no thermal expansion, times Skodje and Truhlar's tunnelling factor for a parabolic barrier. A prefactor is one saddle's rate divided by exp(−barrier/kT), so it includes the zero-point energy, which the barrier leaves out. Every method's rate has r²SCAN's prefactor, in which any other mode within 15 cm⁻¹ of zero counts as 15. The modes are the whole cell's, at the lower cutoff. Structures and charges are r²SCAN's. A way that was still unjoined after a few rounds of NEBs was dropped, unless those put it under every joined hop, in which case more were run. In, Ga and Zn count as bonded to O, F or N within 2.65, 2.35 and 2.5 Å, and to Cl within 0.35 more. Two anions are bonded within 2.1 Å, or 2.3 with Cl. A metal's count of O leaves out an added O₂. Its bond to O is broken or made if it passes that length by 0.15 Å on both sides.", "film's_making": "The film is modelled by 8 cubic, periodic and stoichiometric cells of 154 atoms, with no surface and no hydrogen of their own. A learned potential cooled each from a melt, at 10 K/ps from 1,900 to 700 K, at no pressure. r²SCAN relaxed the cells to zero pressure, though a cube keeps a shear stress of about 1 GPa, and aged them: it put a vacancy (neutral, and +2) or a proton at each O, or a hydride beside each metal atom, relaxed, undid that and relaxed again, and kept any form that was over 0.04 eV lower with no O–O or metal–metal bond. A wider search can still find lower ones. A sputtered or ALD film isn't made so, and its structure may differ.", "known_errors": "At 14 sites of seven such defects in two compositions, r²SCAN's search was repeated with about twice the starts and paths. Two, of F and Cl in an O's place, found lower starts and hadn't ended. Of the others' 14 lowest barriers, eight stayed within 0.05 eV, and six fell, by 3 to 23%, so a lower hop is often missed. Converged again in cells four times as large, in r²SCAN at the lower cutoff, 13 barriers moved by 0.06 eV (root mean square; 4% of their mean), and one of them by about 20%. Another, which moves 26 atoms, didn't converge there. At the same structures, 94 r²SCAN barriers, none of them O₂'s, differed in VASP by 0.05 eV (root mean square; 4% of their mean), and the oxide ion's by 9%. Against the RPA at the same structures, 131 barriers of F, Cl, N₂ and the oxide ion differed by 8% in r²SCAN, 4% in HSE06, 5% in DD-PBE0 and 14% in HISS (root mean squares, over their mean of 1.3 eV). These defects' prefactors weren't tested, and nor was the harmonic approximation.", "lab_check": "We know of no measured barrier or rate that is surely this defect's, so these values are unchecked.", "cell": {"atoms": "In7 Ga21 Zn42 O84", "side_Å": 12.47, "film's_density_g/cm³": 5.44}, "site": "cell 4, site 123, an O that was chosen beside its cell's widest void", "charges": [{"charge": "0", "start": {"it_is": "a triplet O₂ molecule", "bonds": ["O–O at 1.205 Å"], "its_anions": [{"atom": "O", "its_metals_(and_how_many_O_each_has)": "none", "Bader_charge_e": -0.02, "spin": 0.97}, {"atom": "O", "its_metals_(and_how_many_O_each_has)": "none", "Bader_charge_e": -0.03, "spin": 0.96}]}, "other_charges'_lowest_forms,_with_electrons_at_the_conduction_edge": {"−1": {"away_Å": 1.4, "over_this_start,_with_that_move_but_no_barrier_eV": {"r²SCAN": -0.34, "HSE06": -0.57, "DD-PBE0": -1.05, "HISS": -1.11, "HSE06, relaxed": -0.6}}, "−2": {"away_Å": 1.8, "over_this_start,_with_that_move_but_no_barrier_eV": {"r²SCAN": -0.77, "HSE06": -1.15, "DD-PBE0": -2.07, "HISS": -2.08, "HSE06, relaxed": -1.21}}}, "search": "12 relaxations at neighbouring places, 14 NEBs and 12 saddles, some of which may be the same", "hops": [{"hop": "O₂ moves to another place", "its_move_Å": 5.01, "saddles_on_the_way": 3, "film's_change": {"furthest_move": "O by 5.59 Å", "move_over_0.5_Å": "2 O"}, "saddle": {"its_unstable_mode_moves_most": "Zn", "bonds": ["O–O at 1.217 Å"], "its_anions": [{"atom": "O", "its_metals_(and_how_many_O_each_has)": "none", "Bader_charge_e": -0.12, "spin": 0.82}, {"atom": "O", "its_metals_(and_how_many_O_each_has)": "none", "Bader_charge_e": -0.07, "spin": 0.9}], "moving_O's_metals": "Zn at 1.84 Å (4 O), Ga at 1.84 Å (4 O), Zn at 1.94 Å (4 O)", "atoms_within_3.5_Å_of_the_moving_O_xyz": "O 0.00 0.00 0.00; Zn -0.22 -1.20 -1.38; Ga -0.71 0.69 1.55; Zn -0.06 1.66 -1.01; O -0.58 2.45 0.95; O -0.63 -2.01 1.77; Zn 2.29 0.09 1.90; O 0.51 0.25 2.96; Ga 0.87 -2.79 0.95; O 0.76 -2.89 -0.87; O 1.65 2.40 -1.18; O -1.49 1.72 -2.20; O 2.27 -1.73 1.55; O -2.34 0.34 2.26", "imaginary_wavenumber_cm⁻¹": 39}, "end": {"it_is": "a triplet O₂ molecule", "bonds": ["O–O at 1.218 Å"], "its_anions": [{"atom": "O", "its_metals_(and_how_many_O_each_has)": "Zn at 2.29 Å (4 O), Ga at 2.33 Å (4 O)", "Bader_charge_e": -0.16, "spin": 0.77}, {"atom": "O", "its_metals_(and_how_many_O_each_has)": "none", "Bader_charge_e": -0.06, "spin": 0.89}]}, "end_over_the_start_eV": {"r²SCAN": 1.67, "HSE06": 1.98, "DD-PBE0": 1.98, "HISS": 1.99, "HSE06, relaxed": 1.94}, "barrier_eV": {"r²SCAN": 2.19, "HSE06": 2.37, "DD-PBE0": 2.31, "HISS": 2.12, "HSE06, relaxed": 2.36}, "barrier's_range_across_methods": {"eV": 0.25, "percent_of_their_mean": 11}, "zero-point_change_eV": 0.15, "other_saddles_that_slow_it": [{"over_r²SCAN's_highest_eV": {"r²SCAN": -0.09, "HSE06": -0.12, "DD-PBE0": -0.13, "HISS": -0.12}, "imaginary_wavenumber_cm⁻¹": 65, "zero-point_change_eV": 0.16, "prefactor_THz": {"100 °C": 3.9e-05, "250 °C": 7.1e-05, "400 °C": 9e-05}}], "rates": {"100 °C": {"prefactor_THz": 7e-05, "log10_of_the_rate_per_second": {"r²SCAN": -21.8, "HSE06": -24.2, "DD-PBE0": -23.3, "HISS": -20.8, "HSE06, relaxed": -24.1}, "range_in_decades": 3.4}, "250 °C": {"prefactor_THz": 0.00013, "log10_of_the_rate_per_second": {"r²SCAN": -13.1, "HSE06": -14.8, "DD-PBE0": -14.2, "HISS": -12.4, "HSE06, relaxed": -14.7}, "range_in_decades": 2.4}, "400 °C": {"prefactor_THz": 0.00016, "log10_of_the_rate_per_second": {"r²SCAN": -8.3, "HSE06": -9.6, "DD-PBE0": -9.1, "HISS": -7.8, "HSE06, relaxed": -9.6}, "range_in_decades": 1.9}}, "notes": ["Its rates count the other saddle given too, while the barrier and the prefactor beside them are those of r²SCAN's highest alone. A height over it is from single points at both saddles, as the search left them, with spin. Relaxed HSE06 takes HSE06's."]}], "barriers_of_the_other_hops_that_were_found,_in_r²SCAN_at_the_lower_cutoff_eV": [2.37], "notes": ["r²SCAN's search found a way at about 0.78 eV on which its charge or spin doesn't stay in place, and which isn't counted.", "The search also has a saddle that r²SCAN converged from a structure to which HSE06 had carried a higher one.", "In r²SCAN, HSE06, DD-PBE0, HISS and relaxed HSE06, another charge's lowest form lies under the top of every hop that was found, so it may sooner change its charge in a film that has free electrons. Doing so in place may take more."]}], "note_on_the_runs": "A run of rough relaxations has up to four, with the time of all and the steps of the longest.", "run_times": ["rough r²SCAN relaxations of a search, in our DFT code, 3 runs (156 atoms): 955 to 2,403 s each on 8 vCPUs (Intel Xeon).", "rough r²SCAN bands, with their saddles and descents, in our DFT code, 14 runs (156 atoms): 710 to 15,304 s each on 8 vCPUs (AMD EPYC, Intel Xeon).", "r²SCAN saddle search and single point, in our DFT code, 2 runs (156 atoms): 440 to 501 s each on 16 vCPUs (AMD EPYC).", "HSE06 saddle search and single point, in our DFT code, 2 runs (156 atoms): 79 to 187 s each on one H100.", "a rough r²SCAN saddle and its descents, in our DFT code (156 atoms): 1,210 s on 8 vCPUs (Intel Xeon).", "single points in HSE06, DD-PBE0, HISS, with the search for lower states, in our DFT code, 2 runs (156 atoms): 113 to 189 s each on one H100.", "r²SCAN relaxation and single point, in our DFT code (156 atoms): 198 s on 16 vCPUs (AMD EPYC).", "HSE06 relaxation and single point, in our DFT code (156 atoms): 111 s on one H100.", "the whole cell's rough r²SCAN force constants, by finite differences, in our DFT code, 3 runs (156 atoms): 245 to 256 s each on one H100.", "single points in r²SCAN, HSE06, DD-PBE0, HISS, with the search for lower states, in our DFT code, 2 runs (156 atoms): 131 to 226 s each on one H100."]}